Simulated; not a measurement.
{"property": "how strain changes a point defect's energies", "host": "silicon", "formula": "Si", "defect": "an interstitial B", "symbol": "B_i", "method": "Plane-wave PAW DFT, in a supercell of 256 sites with one k-point away from Γ, Gaussian smearing of 0.01 eV and no symmetry, at 0 K and without vibrations, dispersion or spin–orbit coupling. Each charge starts from its own lowest site, structure and spin, which a search of many sites, rebonded shapes and random moves had found in r²SCAN and HSE06, without strain. HSE06 relaxed the atoms to 0.005 eV/Å without strain, and to 0.01 at each strain of the series. DD-r²SCAN and r²SCAN each moved the atoms again, without strain. Each method has its own lattice and elastic constants, and its cutoff's middle is 390 eV in HSE06, 450 eV in DD-r²SCAN and 450 eV in r²SCAN. DD-r²SCAN is a dielectric-dependent global hybrid on r²SCAN, whose 8.5% of exact exchange is the inverse of r²SCAN's optical permittivity. G₀W₀ gives only the slope of the host's gap, on r²SCAN's orbitals and lattice and among 6×6×6 k-points, and warned that its gap or screening isn't converged. Each relaxed cell was searched for lower electronic states. A strained one starts from the unstrained structure and magnetic order, so another form may come lower under strain. Dipoles come from the stress less the perfect supercell's, averaged over the defect's own symmetry. Charged formation energies have Kumagai and Oba's correction, with r²SCAN's static permittivity and its slope in the strain. Their dipoles take the band edge's own slope, in place of the program's estimated offset.", "known_error": "Against measurements, and as a share of their mean size, HSE06 missed the volumes of 12 dopants in Si, Ge, GaAs and diamond by 20% on average, the pressure shifts of 16 levels in Si, Ge, GaAs and InP by 19%, and the traceless dipoles of 6 defects in Si and diamond by 26%, with every clear sign right. Most of those levels' shifts are largely the band's own. No other host was checked, and so no oxide or nitride.", "definitions": "Strain and stress are positive in tension. The conventional cell's a lies along x and its b in the plane of x and y, and tensors are listed as xx, yy, zz, yz, xz and xy. The elastic dipole is minus the formation energy's slope in the strain, with the atoms' chemical potentials fixed. The relaxation volume is that energy's slope in the pressure, where 1 Å³ is 6.24 meV/GPa. It's the crystal's change of volume at a fixed number of sites. An atom's listed neighbours are only its nearest, and may leave out bonds that are over about a tenth longer. A charged defect's values depend on where its electrons go, and have the Fermi level tied to the valence band's top unless they name the conduction band. Where a strain splits either edge, dipoles and slopes take its mean, while the series takes the highest valence state and the lowest conduction one. Under biaxial strain the crystal is a film on the named plane with a free face, and under uniaxial stress a bar along the named direction with free sides, both by linear elasticity. Slopes are for the printed orientation under each equivalent plane or direction. The series takes at each sign the one that lowers the energy most, as if the defect could turn. Each charge is oriented and turned by itself, so the difference of two charges' printed slopes needn't be a level's.", "notes": [], "host_crystal": {"space_group": "Fd-3m", "a_b_c_Å": {"HSE06": [5.439, 5.439, 5.439], "DD-r²SCAN": [5.438, 5.438, 5.438], "r²SCAN": [5.444, 5.444, 5.444]}, "volume_per_atom_Å3": {"HSE06": 20.11, "DD-r²SCAN": 20.1, "r²SCAN": 20.17}, "bulk_modulus_GPa": {"HSE06": 98, "DD-r²SCAN": 99, "r²SCAN": 97}, "elastic_constants_in_HSE06_GPa": {"C11": 169, "C12": 63, "C44": 81}, "band_gap_eV": {"HSE06": 1.14, "DD-r²SCAN": 1.13, "r²SCAN": 0.77}, "gap_under_pressure_meV_per_GPa": {"HSE06": -17.8, "DD-r²SCAN": -17.0, "r²SCAN": -17.7, "G₀W₀": -15.4}, "dipole_to_add_per_unit_charge_for_the_conduction_band_in_HSE06_eV": [-1.7, -1.7, -1.7, 0.0, 0.0, 0.0]}, "states": [{"charge": 1, "net_spin_μB": 0, "structure_in_HSE06": {"point_group_within_0.04_Å": "3m", "in_words": "One B has 2 Si at 2.01 to 2.09 Å and 3 Si at 2.25 Å, and lies on a site of Si, which in the perfect crystal has 4 neighbours at a mean 2.35 Å. One Si lies between the sites, with 1 B at 2.01 Å.", "nearest_atoms_Å": ["Si -0.58 0.58 0.58", "B 0.58 -0.58 -0.58", "Si 1.79 -1.79 -1.79", "Si 1.92 0.69 0.69", "Si -0.69 0.69 -1.92", "Si -0.69 -1.92 0.69"]}, "Bader_charges_and_volumes_in_HSE06": "B -1.59 e and 17.0 Å³; Si +0.62 e and 13.3 Å³", "elastic_dipole_eV": {"HSE06": [-2.0, -2.0, -2.0, -0.9, 0.9, 0.9], "DD-r²SCAN": [-2.1, -2.1, -2.1, -0.9, 0.9, 0.9], "r²SCAN": [-2.2, -2.2, -2.2, -0.8, 0.8, 0.8]}, "relaxation_volume_Å3": {"HSE06": -3.2, "DD-r²SCAN": -3.4, "r²SCAN": -3.6}, "relaxation_volume_with_the_Fermi_level_at_the_conduction_band_Å3": {"HSE06": -6.1, "DD-r²SCAN": -6.1, "r²SCAN": -6.4}, "slopes_of_the_formation_energy": {"meV_per_%_of_biaxial_strain": {"(0 0 1), (0 1 0), (1 0 0)": {"HSE06": 25, "DD-r²SCAN": 27, "r²SCAN": 27}}, "meV_per_%_of_strain_under_uniaxial_stress": {"[1 1 0], [1 0 1], [0 1 -1]": {"HSE06": 2, "DD-r²SCAN": 3, "r²SCAN": 4}, "[1 -1 0], [1 0 -1], [0 1 1]": {"HSE06": 21, "DD-r²SCAN": 22, "r²SCAN": 22}}}}, {"charge": -1, "net_spin_μB": 0, "structure_in_HSE06": {"point_group_within_0.04_Å": "m", "in_words": "One B has 4 Si at 1.93 to 2.07 Å, and lies 0.67 Å from a site of Si, which in the perfect crystal has 4 neighbours at a mean 2.35 Å. One Si lies between the sites, with 1 B at 1.93 Å and 1 Si at 2.30 Å. The host's other largest moves are Si by 0.50 Å.", "nearest_atoms_Å": ["Si -0.05 0.68 0.68", "B 0.05 -0.68 -0.68", "Si 1.59 -1.58 -1.58", "Si -0.94 0.81 -1.71", "Si -0.94 -1.71 0.81", "Si 2.03 1.38 1.38"]}, "Bader_charges_and_volumes_in_HSE06": "B -2.17 e and 19.3 Å³; Si +0.62 e and 15.4 Å³", "elastic_dipole_eV": {"HSE06": [-1.4, 1.7, 1.7, 8.6, 6.6, 6.6], "DD-r²SCAN": [-1.4, 1.7, 1.7, 8.8, 6.5, 6.5], "r²SCAN": [-1.6, 1.4, 1.4, 8.6, 6.3, 6.3]}, "relaxation_volume_Å3": {"HSE06": 1.1, "DD-r²SCAN": 1.0, "r²SCAN": 0.7}, "relaxation_volume_with_the_Fermi_level_at_the_conduction_band_Å3": {"HSE06": 3.9, "DD-r²SCAN": 3.8, "r²SCAN": 3.5}, "slopes_of_the_formation_energy": {"meV_per_%_of_biaxial_strain": {"(0 0 1), (0 1 0)": {"HSE06": 9, "DD-r²SCAN": 9, "r²SCAN": 12}, "(1 0 0)": {"HSE06": -43, "DD-r²SCAN": -43, "r²SCAN": -41}}, "meV_per_%_of_strain_under_uniaxial_stress": {"[1 1 0], [1 0 1]": {"HSE06": -66, "DD-r²SCAN": -65, "r²SCAN": -62}, "[1 -1 0], [1 0 -1]": {"HSE06": 74, "DD-r²SCAN": 74, "r²SCAN": 73}, "[0 1 1]": {"HSE06": -111, "DD-r²SCAN": -114, "r²SCAN": -111}, "[0 1 -1]": {"HSE06": 71, "DD-r²SCAN": 73, "r²SCAN": 72}}}}], "levels": [{"transition": "(+1/-1)", "above_the_valence_band_eV": {"HSE06": 0.88, "DD-r²SCAN": 0.84, "r²SCAN": 0.63}, "growth_of_its_distance_from_the_valence_band_meV_per_GPa": {"HSE06": 13, "DD-r²SCAN": 14, "r²SCAN": 13}, "growth_of_its_distance_from_the_conduction_band_meV_per_GPa": {"HSE06": -31, "DD-r²SCAN": -31, "r²SCAN": -31}}], "agreement_of_the_methods": "Each of the defect's volumes and slopes has 3 methods. Of the 14 that aren't close to zero, they agree on every sign, and their range is a median 6% of the largest size. They agree on the order of the charges' volumes.", "series_in_HSE06": {"hydrostatic_pressure": {"volume_change_%": [-1.5, 0.0, 1.5], "pressure_GPa": [1.52, 0.0, -1.42], "band_gap_eV": [1.109, 1.136, 1.162], "charge_+1": {"change_in_formation_energy_meV": [-31, 0, 28], "the_same_at_the_conduction_band_meV": [-58, 0, 54], "mean_distance_from_B_to_its_5_nearest_Si_Å": [2.154, 2.168, 2.182]}, "charge_-1": {"change_in_formation_energy_meV": [8, 0, -11], "mean_distance_from_B_to_its_4_nearest_Si_Å": [2.009, 2.018, 2.026]}, "(+1/-1)_above_the_valence_band_eV": [0.899, 0.88, 0.86]}, "biaxial_strain_on_(0 0 1)_unless_another_is_named": {"strain_%": [-2.0, -1.0, 0.0, 1.0, 2.0], "stress_GPa": [-3.92, -1.9, 0.0, 1.8, 3.49], "volume_change_per_unit_strain": 1.26, "band_gap_eV": [0.89, 1.015, 1.136, 0.965, 0.799], "rise_of_the_valence_top_beyond_its_mean_slope_meV": [97, 46, 0, 86, 169], "what_spin–orbit_coupling_would_add_to_that_rise_meV": [0, 0, 0, -14, -16], "charge_+1": {"change_in_formation_energy_meV": [32, 17, 0, 107, 205], "the_same_at_the_conduction_band_meV": [-215, -104, 0, -64, -132], "mean_distance_from_B_to_its_5_nearest_Si_Å": [2.144, 2.156, 2.168, 2.18, 2.192]}, "charge_-1": {"plane": ["(0 0 1)", "(0 0 1)", null, "(1 0 0)", "(1 0 0)"], "change_in_formation_energy_meV": [-165, -68, 0, -133, -270], "mean_distance_from_B_to_its_4_nearest_Si_Å": [2.009, 2.012, 2.018, 2.025, 2.032]}, "(+1/-1)_above_the_valence_band_eV": [0.782, 0.837, 0.88, 0.76, 0.643]}, "uniaxial_stress_along_[1 1 0]_unless_another_is_named": {"strain_%": [-1.0, 0.0, 1.0], "stress_GPa": [-1.76, 0.0, 1.7], "volume_change_per_unit_strain": 0.59, "band_gap_eV": [1.027, 1.136, 1.048], "rise_of_the_valence_top_beyond_its_mean_slope_meV": [74, 0, 40], "what_spin–orbit_coupling_would_add_to_that_rise_meV": [-13, 0, -5], "charge_+1": {"direction": ["[1 -1 0]", null, "[1 1 0]"], "change_in_formation_energy_meV": [50, 0, 39], "the_same_at_the_conduction_band_meV": [-59, 0, -49], "mean_distance_from_B_to_its_5_nearest_Si_Å": [2.162, 2.168, 2.173]}, "charge_-1": {"direction": ["[1 -1 0]", null, "[0 1 1]"], "change_in_formation_energy_meV": [-153, 0, -153], "mean_distance_from_B_to_its_4_nearest_Si_Å": [2.012, 2.018, 2.02]}, "(+1/-1)_above_the_valence_band_eV": [0.779, 0.88, 0.784]}}, "run_times": ["HSE06 relaxation and search for lower states of the perfect supercell, in the DFT code (256 atoms): 30 s on one H200.", "HSE06 relaxation and search for lower states, in the DFT code, 2 runs (257 atoms): 38 to 44 s each on one H200.", "HSE06 relaxations and searches for lower states under strain of the perfect supercell, in the DFT code, 2 runs (256 atoms): 59 to 105 s each on one H100.", "HSE06 relaxations and searches for lower states under strain of the perfect supercell, in the DFT code, 4 runs (256 atoms): 61 to 110 s each on one H200.", "HSE06 relaxations and searches for lower states under strain, in the DFT code, 2 runs (257 atoms): 235 to 307 s each on one H200.", "DD-r²SCAN relaxation and search for lower states of the perfect supercell, in the DFT code (256 atoms): 47 s on one H200.", "DD-r²SCAN relaxation and search for lower states, in the DFT code, 2 runs (257 atoms): 45 to 57 s each on one H200.", "r²SCAN relaxation and search for lower states of the perfect supercell, in the DFT code (256 atoms): 158 s on 16 vCPUs (AMD EPYC).", "r²SCAN relaxation and search for lower states, in the DFT code, 2 runs (257 atoms): 146 to 203 s each on 16 vCPUs (AMD EPYC)."]}